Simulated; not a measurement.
{"formula": "Sr3YB24", "space_group": "Pmmm", "property": "orbital make-up of the electronic states", "method": {"name": "r²SCAN, with Löwdin's projections of the states", "program": "our DFT code", "known_error": "In our tests on 61 crystals, our DFT code and VASP agreed within 0.05 eV on a centre and 1 point on a share nine times in ten, but another choice of orbitals often changes a share by 10 to 60% of itself, and typically moves a centre by 0.1 eV, or by 0.3 for an early metal's d and 0.7 for a metal's p."}, "notes": ["Our DFT code projects the states on free atoms' orbitals, made orthogonal by Löwdin's method, and our own script averages over energy, so counts and shares are approximate.", "A shell's centre is the mean energy of the middle 80% of its filled states, over all its element's atoms, and its marks are the means around their 10% and 90% points. Its count includes its share of the bonds, so a formally empty shell has one too.", "Energies are from the Fermi level, and states are counted down to −17 eV. A shell may have gaps between its marks, so its centre is a mean and needn't be a level. Weight in a distant band can pull a mark far out, and the centre too.", "Densities of states are of both spins, and are converged to about 5%, except beside narrow peaks and in dips. Those at the Fermi level are averaged over about 0.1 eV, so beside a steep edge they take in its tail.", "The rest of the states lies in shells that aren't named, such as most elements' outer s, or in no orbital, as between the atoms. Most metals' empty p shells aren't projected on, so their neighbours' counts and shares take in part of that weight.", "The empty d shell of Sr is projected on for the shares, and not for the counts.", "The d shells of Sr and Y are wide enough to take in part of the neighbours' states, so their weight in the filled states and at the Fermi level can be too high."], "structure": {"cell": {"a": 4.158, "b": 5.887, "c": 11.756}, "sites": [["Sr", "1a", 0, 0, 0], ["Sr", "2r", 0, 0.5, 0.2498], ["Y", "1c", 0, 0, 0.5], ["B", "2k", 0.2027, 0.5, 0], ["B", "2l", 0.2011, 0.5, 0.5], ["B", "4v", 0.5, 0.1489, 0.1775], ["B", "4v", 0.5, 0.1491, 0.3266], ["B", "4v", 0.5, 0.3511, 0.0748], ["B", "4v", 0.5, 0.3512, 0.4257], ["B", "4w", 0.2019, 0, 0.253]], "relaxed_in": "r²SCAN", "starting_structure": "a guess, made by putting other elements into another crystal's structure, and relaxing or resizing it with learned potentials"}, "values": {"filled_shells": {"Y 4d": {"electrons_per_atom": 1.5, "centre_eV": -4.38, "lower_mark_eV": -9.6, "upper_mark_eV": -0.4}, "B 2p": {"electrons_per_atom": 2.5, "centre_eV": -5.22, "lower_mark_eV": -11.3, "upper_mark_eV": -2.2}}, "states_at_the_fermi_level_per_eV_per_atom": 0.047, "mean_states_per_eV_per_atom_in_ranges_from_the_fermi_level": {"−1.5 to 0 eV": 0.056, "−0.3 to 0 eV": 0.046, "0 to 0.3 eV": 0.052, "0 to 1.5 eV": 0.083}, "shares_at_the_fermi_level_percent": {"B 2p": 49, "Y 4d": 30, "Sr 4d": 18, "the rest": 3}, "states_at_the_fermi_level_per_eV_per_atom_of_its_element": {"Sr 4d": 0.079, "Y 4d": 0.39, "B 2p": 0.027}}, "ground_state": {"method": "r²SCAN", "program": "our DFT code", "energy_above_hull_meV_per_atom": 0, "magnetic_order": "none"}, "notes_on_the_results": {"notes": ["Within 1.5 eV of the Fermi level the density of states, per eV and atom and averaged over about 0.1 eV, is highest (0.12) at the upper end of that range. Within 1.5 eV of the Fermi level it is lowest (0.030) at −0.85 eV."]}, "run_times": {"this_property": ["Our DFT code, r²SCAN single point with density of states, 2 runs (28 atoms, 162 k-points, 1,056-point k-mesh for the density of states): 39 to 48 s each on 16 vCPUs (AMD EPYC).", "Of these, the runs added for the analysis of the shells (methods run: r²SCAN) used 10 vCPU-minutes.", "Of these, the runs added for the analysis of the Fermi level (methods run: r²SCAN) used 13 vCPU-minutes.", "A calculation may also rest on runs that weren't added for it."]}}